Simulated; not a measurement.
{"subject": "Diffusion of Si along the (10-13)[1-210] symmetric tilt boundary of Ru (hcp)", "series": ["Solutes and the host's own atoms diffusing along the (10-13)[1-210] symmetric tilt boundary of Ru (hcp), in which the moving element changes", "Diffusion of Si along grain boundaries of Ru (hcp), in which the boundary changes", "Diffusion of Si along the (10-13)[1-210] symmetric tilt boundary of metals, in which the host changes"], "method": "Plane-wave PAW r²SCAN, at a cutoff of 450 eV, with no spin–orbit coupling, zero-point energy, tunnelling or entropy. The periodic cell has 132 sites and one defect, 8.1 Å from its images. Its size is fixed, as are the atoms at its second boundary, 13.5 Å away. The perfect crystal's cell has 96 sites, and meshes that are about as dense. A learned potential proposed the defect's forms and the hops between them, some of several atoms at once, within about 4.5 Å of the boundary. An optimiser of ours then relaxed on r²SCAN's forces the forms that might be lowest, and the forms and saddles of the lowest routes, aiming at 0.03 eV/Å, on 6 k-points and with a Gaussian smearing of 0.25 eV. Those runs had no spin. It passed by those of the host's hops that the potential, corrected by the case's DFT results, put about 0.3 eV or more under their route's top. Hops in which atoms pass from site to site in a ring round the cell were left out. Each relaxed hop was traced from end to end, in steps that move no atom by more than about 1 Å, so a short one may have no points but its ends and its top. No frequencies were calculated. Each energy is a single point on 30 k-points, with a search for lower electronic states, extrapolated from a smearing of 0.15 eV. There the program solves a few k-points and interpolates to the rest, and the search's trials take a coarser mesh. The other methods are such single points on r²SCAN's deciding structures, on 30 k-points, scaled to their own volume of Ru: PBEsol (360 eV, lengths × 0.9954) and RPBE (360 eV, lengths × 1.0116). Lengths, charges and moments are r²SCAN's. A route is a chain of hops that carries Si on without end, at least partly along the named direction, and its migration barrier is its highest point over that defect's lowest form. A guest and its vacancy or extra atom travel together, within about half the cell's width, so routes on which they part are left out. Each activation energy counts from the lowest state in its own cell, so where the boundary binds the mover it can have a higher one than the crystal and still carry more. An activation energy adds the cost of forming that defect from the lowest state of Si in the same cell, with the host's atoms taken from or given to the perfect crystal.", "known_errors": "In random cases without a gap, a second search, twice as hard and on another potential, changed the easiest direction's value by 0.03 eV on average (2% of the mean value), and by over 0.1 eV in 4 of 32, and the other direction's by 0.02 eV on average (1% of the mean value), and by over 0.1 eV in 3 of 32. In tests, mostly of metals' grain boundaries, a new search in a cell of about twice the area changed the easiest direction's value by 0.15 eV on average (8% of the mean value), and by over 0.1 eV in 7 of 12, and the other direction's by 0.13 eV on average (6% of the mean value), and by over 0.1 eV in 3 of 11. One ordered boundary or interface at 0 K isn't a real one, which is more disordered and has many routes.", "lab_check": "This sort missed its lab check, of activation energies in metals. Differences between guests in one metal were off by 0.41 eV, or 148% of their measured size. Differences between metals' self-diffusion were off by 0.50 eV, or 54% of their measured size. Most guests' measurements are of the triple product, which includes segregation, and were compared with the route's top over the guest in the perfect crystal. The median of three of our higher-energy boundaries stood for a polycrystal. Each was taken in its easiest direction, though a real polycrystal needs the harder ones too.", "clean_boundary": {"method": "r²SCAN", "crystal": "hcp", "disorientation_deg": 62.47, "energy_J_m2": 0.772, "excess_volume_A": 0.11, "work_of_separation_J_m2": 5.85, "roomiest_hole_radius_A": 2.06, "roomiest_hole_radius_in_the_bulk_A": 1.89, "repeat_in_coincidence_cells": 1, "found_by": "A search of 1,768 trials on interatomic potentials, ranked by the learned PET-MAD, varied the grains' slide, the boundary's number of atoms and its repeat, at the crystal's composition. r²SCAN relaxed the lowest candidates, and this is the lowest of those that ended soundly, or the simplest that ties with it."}, "in_the_perfect_crystal": [{"defect": "Si on a site", "searched": {"PET-MAD": {"starts": 5, "forms": 1}, "r²SCAN": {"forms": 1}}, "forms": [{"form": "A", "Si": {"neighbours_A": {"Ru": [2.64, 2.64, 2.64, 2.64, 2.64, 2.64, 2.71, 2.71, 2.71, 2.71, 2.71, 2.72]}, "next_atom_beyond_those_A": 3.78, "Voronoi_volume_A3": 13.5, "from_the_nearest_Ru_site_A": 0.0, "Bader_charge_e": 0.35}, "over_the_lowest_form_eV": {"r²SCAN": 0.0}}], "lowest_form_over_the_lowest_state_of_Si_here_eV": {"r²SCAN": 0.0, "PBEsol": 0.0, "RPBE": 0.0}}, {"defect": "Si in place of Ru, with one Ru vacancy", "searched": {"PET-MAD": {"starts": 40, "forms": 11, "paths": 30}, "r²SCAN": {"forms": 4, "paths": 2, "further_tops_looked_at": 1}}, "forms": [{"form": "A", "Si": {"neighbours_A": {"Ru": [2.61, 2.61, 2.66, 2.66, 2.66, 2.66, 2.66, 2.7, 2.7, 2.73, 2.73]}, "next_atom_beyond_those_A": 3.77, "Voronoi_volume_A3": 14.5, "from_the_nearest_Ru_site_A": 0.02, "Bader_charge_e": 0.31}, "emptiest_Ru_site_before_it_was_emptied": {"neighbours_A": {"Ru": [2.64, 2.64, 2.64, 2.64, 2.64, 2.64, 2.7, 2.7, 2.7, 2.7, 2.7, 2.7]}, "next_atom_beyond_those_A": 3.78, "Voronoi_volume_A3": 13.5}, "nearest_atom_to_that_site_now_A": 2.6, "Si_to_that_A": 2.62, "over_the_lowest_form_eV": {"r²SCAN": 0.0}}, {"form": "B", "Si": {"neighbours_A": {"Ru": [2.63, 2.63, 2.63, 2.63, 2.64, 2.64, 2.66, 2.68, 2.73, 2.74, 2.75]}, "next_atom_beyond_those_A": 3.75, "Voronoi_volume_A3": 14.5, "from_the_nearest_Ru_site_A": 0.04, "Bader_charge_e": 0.3}, "emptiest_Ru_site_before_it_was_emptied": {"neighbours_A": {"Ru": [2.64, 2.64, 2.64, 2.64, 2.64, 2.64, 2.7, 2.7, 2.7, 2.7, 2.7, 2.7]}, "next_atom_beyond_those_A": 3.78, "Voronoi_volume_A3": 13.5}, "nearest_atom_to_that_site_now_A": 2.61, "Si_to_that_A": 2.71, "over_the_lowest_form_eV": {"r²SCAN": 0.09}}], "lowest_form_over_the_lowest_state_of_Si_here_eV": {"r²SCAN": 2.53, "PBEsol": 2.74, "RPBE": 2.38}, "main_hops": [{"hop": 1, "between_forms": ["A", "A"], "atoms_that_move_A": [["Si", 2.6]], "Si_at_the_top": {"neighbours_A": {"Ru": [2.37, 2.37, 2.37, 2.37]}, "next_atom_beyond_those_A": 2.99, "Voronoi_volume_A3": 16.8, "Bader_charge_e": 0.76}, "top_over_its_two_ends_eV": {"r²SCAN": [0.66, 0.66]}, "top_over_the_lowest_form_eV": {"r²SCAN": 0.66}}, {"hop": 2, "between_forms": ["A", "B"], "atoms_that_move_A": [["Ru", 2.58]], "Ru_at_the_top": {"neighbours_A": {"Si": [2.35], "Ru": [2.42, 2.5, 2.63, 2.79, 2.83]}, "next_atom_beyond_those_A": 3.06, "Voronoi_volume_A3": 17.2, "Bader_charge_e": -0.17}, "top_over_its_two_ends_eV": {"r²SCAN": [1.79, 1.7]}, "top_over_the_lowest_form_eV": {"r²SCAN": 1.79}}], "lowest_route_in_any_direction": {"hops_in_a_repeat": 6, "repeat_A": 4.26, "highest_hop": 2, "migration_barrier_eV": {"r²SCAN": 1.79, "PBEsol": 1.88, "RPBE": 1.64}}}, {"defect": "Si as an interstitial, or on a site beside an interstitial Ru atom", "not_calculated": "The learned potential put this defect's forms, and any routes that it found, over 1 eV above another's."}], "at_the_boundary": [{"defect": "Si on a site", "searched": {"PET-MAD": {"starts": 24, "forms": 8}, "r²SCAN": {"forms": 2}}, "forms": [{"form": "A", "Si": {"height_A": 1.27, "neighbours_A": {"Ru": [2.45, 2.55, 2.59, 2.59, 2.64, 2.64, 2.73, 2.75, 2.75, 2.77, 2.77]}, "next_atom_beyond_those_A": 3.7, "Voronoi_volume_A3": 13.8, "from_the_nearest_Ru_site_A": 0.08, "Bader_charge_e": 0.38}, "over_the_lowest_form_eV": {"r²SCAN": 0.0}}], "lowest_form_over_the_lowest_state_of_Si_here_eV": {"r²SCAN": 0.0, "PBEsol": 0.0, "RPBE": 0.0}}, {"defect": "Si in place of Ru, with one Ru vacancy", "searched": {"PET-MAD": {"starts": 174, "forms": 146, "paths": 308}, "r²SCAN": {"forms": 18, "paths": 13, "further_tops_looked_at": 6}}, "forms": [{"form": "A", "Si": {"height_A": 1.25, "neighbours_A": {"Ru": [2.43, 2.52, 2.54, 2.57, 2.63, 2.68, 2.7, 2.7, 2.73, 2.82]}, "next_atom_beyond_those_A": 3.52, "Voronoi_volume_A3": 14.6, "from_the_nearest_Ru_site_A": 0.2, "Bader_charge_e": 0.42}, "emptiest_Ru_site_before_it_was_emptied": {"height_A": 1.26, "neighbours_A": {"Ru": [2.51, 2.6, 2.6, 2.6, 2.65, 2.65, 2.7, 2.7, 2.7, 2.7, 2.78]}, "next_atom_beyond_those_A": 3.69, "Voronoi_volume_A3": 13.8}, "nearest_atom_to_that_site_now_A": 2.39, "Si_to_that_A": 2.89, "over_the_lowest_form_eV": {"r²SCAN": 0.0}}, {"form": "B", "Si": {"height_A": 1.27, "neighbours_A": {"Ru": [2.43, 2.54, 2.58, 2.6, 2.63, 2.63, 2.72, 2.73, 2.75, 2.77, 2.8]}, "next_atom_beyond_those_A": 3.65, "Voronoi_volume_A3": 13.7, "from_the_nearest_Ru_site_A": 0.08, "Bader_charge_e": 0.39}, "emptiest_Ru_site_before_it_was_emptied": {"height_A": 1.26, "neighbours_A": {"Ru": [2.51, 2.6, 2.6, 2.6, 2.65, 2.65, 2.7, 2.7, 2.7, 2.7, 2.78]}, "next_atom_beyond_those_A": 3.69, "Voronoi_volume_A3": 13.8}, "nearest_atom_to_that_site_now_A": 2.36, "Si_to_that_A": 3.71, "over_the_lowest_form_eV": {"r²SCAN": 0.1}}, {"form": "C", "Si": {"height_A": 0.89, "neighbours_A": {"Ru": [2.32, 2.44, 2.48, 2.48, 2.64, 2.73, 2.73]}, "next_atom_beyond_those_A": 3.16, "Voronoi_volume_A3": 16.2, "from_the_nearest_Ru_site_A": 1.42, "Bader_charge_e": 0.64}, "emptiest_Ru_site_before_it_was_emptied": {"height_A": 1.26, "neighbours_A": {"Ru": [2.51, 2.6, 2.6, 2.6, 2.65, 2.65, 2.7, 2.7, 2.7, 2.7, 2.78]}, "next_atom_beyond_those_A": 3.69, "Voronoi_volume_A3": 13.8}, "nearest_atom_to_that_site_now_A": 1.43, "Si_to_that_A": 1.43, "over_the_lowest_form_eV": {"r²SCAN": 0.17}}, {"form": "D", "Si": {"height_A": 1.16, "neighbours_A": {"Ru": [2.62, 2.66, 2.66, 2.67, 2.67, 2.68, 2.68, 2.68, 2.73, 2.73]}, "next_atom_beyond_those_A": 3.66, "Voronoi_volume_A3": 16.1, "from_the_nearest_Ru_site_A": 0.1, "Bader_charge_e": 0.26}, "emptiest_Ru_site_before_it_was_emptied": {"height_A": 1.26, "neighbours_A": {"Ru": [2.51, 2.6, 2.6, 2.6, 2.65, 2.65, 2.7, 2.7, 2.7, 2.7, 2.78]}, "next_atom_beyond_those_A": 3.69, "Voronoi_volume_A3": 13.8}, "nearest_atom_to_that_site_now_A": 2.42, "Si_to_that_A": 2.42, "over_the_lowest_form_eV": {"r²SCAN": 0.35}}, {"form": "E", "Si": {"height_A": 2.55, "neighbours_A": {"Ru": [2.57, 2.57, 2.63, 2.65, 2.65, 2.68, 2.69, 2.71, 2.71, 2.78, 2.78]}, "next_atom_beyond_those_A": 3.76, "Voronoi_volume_A3": 14.6, "from_the_nearest_Ru_site_A": 0.08, "Bader_charge_e": 0.32}, "emptiest_Ru_site_before_it_was_emptied": {"height_A": 0.0, "neighbours_A": {"Ru": [2.63, 2.63, 2.64, 2.64, 2.64, 2.64, 2.7, 2.7, 2.7, 2.7, 2.7, 2.7]}, "next_atom_beyond_those_A": 3.77, "Voronoi_volume_A3": 13.4}, "nearest_atom_to_that_site_now_A": 2.54, "Si_to_that_A": 2.55, "over_the_lowest_form_eV": {"r²SCAN": 0.99}}, {"form": "F", "Si": {"height_A": 1.29, "neighbours_A": {"Ru": [2.57, 2.62, 2.63, 2.64, 2.66, 2.66, 2.67, 2.69, 2.69, 2.75, 2.89]}, "next_atom_beyond_those_A": 3.71, "Voronoi_volume_A3": 14.5, "from_the_nearest_Ru_site_A": 0.07, "Bader_charge_e": 0.31}, "emptiest_Ru_site_before_it_was_emptied": {"height_A": 2.62, "neighbours_A": {"Ru": [2.6, 2.6, 2.62, 2.62, 2.62, 2.63, 2.7, 2.7, 2.72, 2.72, 2.78, 2.78]}, "next_atom_beyond_those_A": 3.76, "Voronoi_volume_A3": 13.5}, "nearest_atom_to_that_site_now_A": 2.48, "Si_to_that_A": 2.83, "over_the_lowest_form_eV": {"r²SCAN": 1.34}}, {"form": "G", "Si": {"height_A": 2.6, "neighbours_A": {"Ru": [2.57, 2.57, 2.59, 2.61, 2.61, 2.61, 2.69, 2.72, 2.75, 2.78, 2.8]}, "next_atom_beyond_those_A": 3.72, "Voronoi_volume_A3": 14.4, "from_the_nearest_Ru_site_A": 0.06, "Bader_charge_e": 0.34}, "emptiest_Ru_site_before_it_was_emptied": {"height_A": 1.33, "neighbours_A": {"Ru": [2.6, 2.64, 2.64, 2.65, 2.65, 2.66, 2.7, 2.7, 2.71, 2.71, 2.78, 2.78]}, "next_atom_beyond_those_A": 3.75, "Voronoi_volume_A3": 13.7}, "nearest_atom_to_that_site_now_A": 2.56, "Si_to_that_A": 2.76, "over_the_lowest_form_eV": {"r²SCAN": 1.45}}], "lowest_form_over_the_lowest_state_of_Si_here_eV": {"r²SCAN": 1.8, "PBEsol": 1.98, "RPBE": 1.7}, "main_hops": [{"hop": 1, "between_forms": ["A", "C"], "atoms_that_move_A": [["Si", 1.59]], "Si_at_the_top": {"height_A": 1.09, "neighbours_A": {"Ru": [2.34, 2.42, 2.48, 2.52, 2.68, 2.77, 2.91]}, "next_atom_beyond_those_A": 3.11, "Voronoi_volume_A3": 16.1, "Bader_charge_e": 0.59, "moment_muB": 0.0}, "top_over_its_two_ends_eV": {"r²SCAN": [0.26, 0.09]}, "top_over_the_lowest_form_eV": {"r²SCAN": 0.26}}, {"hop": 2, "between_forms": ["A", "B"], "atoms_that_move_A": [["Ru", 2.24]], "Ru_at_the_top": {"height_A": 0.02, "neighbours_A": {"Ru": [2.44, 2.56, 2.59, 2.79, 2.86, 3.05]}, "next_atom_beyond_those_A": 3.13, "Voronoi_volume_A3": 18.0, "Bader_charge_e": 0.15, "moment_muB": 1.1}, "top_over_its_two_ends_eV": {"r²SCAN": [1.19, 1.09]}, "top_over_the_lowest_form_eV": {"r²SCAN": 1.19}}, {"hop": 3, "between_forms": ["B", "D"], "atoms_that_move_A": [["Ru", 2.73]], "Ru_at_the_top": {"height_A": 1.0, "neighbours_A": {"Ru": [2.43, 2.45, 2.51, 2.6, 2.71, 2.85, 2.89], "Si": [2.68]}, "next_atom_beyond_those_A": 3.21, "Voronoi_volume_A3": 16.2, "Bader_charge_e": 0.01, "moment_muB": 0.01}, "top_over_its_two_ends_eV": {"r²SCAN": [1.17, 0.91]}, "top_over_the_lowest_form_eV": {"r²SCAN": 1.27}}, {"hop": 4, "between_forms": ["G", "F"], "atoms_that_move_A": [["Si", 2.81]], "Si_at_the_top": {"height_A": 2.06, "neighbours_A": {"Ru": [2.32, 2.37, 2.37, 2.59, 2.74, 2.8, 2.86, 2.86]}, "next_atom_beyond_those_A": 3.39, "Voronoi_volume_A3": 16.4, "Bader_charge_e": 0.76}, "top_over_its_two_ends_eV": {"r²SCAN": [0.44, 0.55]}, "top_over_the_lowest_form_eV": {"r²SCAN": 1.89}}, {"hop": 5, "between_forms": ["one that isn't listed", "F"], "atoms_that_move_A": [["Ru", 2.53]], "Ru_at_the_top": {"height_A": 1.29, "neighbours_A": {"Si": [2.31], "Ru": [2.45, 2.51, 2.68, 2.74, 2.77, 2.96]}, "next_atom_beyond_those_A": 3.16, "Voronoi_volume_A3": 17.1, "Bader_charge_e": -0.28}, "top_over_the_lowest_form_eV": {"r²SCAN": 2.63}}, {"hop": 6, "between_forms": ["one that isn't listed", "one that isn't listed"], "atoms_that_move_A": [["Ru", 2.53]], "Ru_at_the_top": {"height_A": 1.56, "neighbours_A": {"Si": [2.36], "Ru": [2.49, 2.54, 2.69, 2.82, 2.83]}, "next_atom_beyond_those_A": 3.04, "Voronoi_volume_A3": 17.7, "Bader_charge_e": -0.2}, "top_over_the_lowest_form_eV": {"r²SCAN": 2.64}}, {"hop": 7, "between_forms": ["G", "E"], "atoms_that_move_A": [["Ru", 2.61]], "Ru_at_the_top": {"height_A": 0.92, "neighbours_A": {"Si": [2.33], "Ru": [2.45, 2.58, 2.65, 2.77, 2.85]}, "next_atom_beyond_those_A": 3.0, "Voronoi_volume_A3": 17.3, "Bader_charge_e": -0.22}, "top_over_its_two_ends_eV": {"r²SCAN": [1.22, 1.68]}, "top_over_the_lowest_form_eV": {"r²SCAN": 2.68}}], "lowest_route_along_[1-210]": {"hops_in_a_repeat": 6, "repeat_A": {"[1-210]": 2.7, "[30-3-2]": 0.0}, "highest_hop": 3, "migration_barrier_eV": {"r²SCAN": 1.27, "PBEsol": 1.32, "RPBE": 1.2}}, "lowest_route_along_[30-3-2]": {"hops_in_a_repeat": 15, "repeat_A": {"[1-210]": 1.35, "[30-3-2]": 8.22}, "highest_hop": 7, "migration_barrier_eV": {"r²SCAN": 2.68, "PBEsol": 2.83, "RPBE": 2.49}}}, {"defect": "Si as an interstitial, or on a site beside an interstitial Ru atom", "searched": {"PET-MAD": {"starts": 150, "forms": 30, "paths": 208}, "r²SCAN": {"forms": 5, "paths": 6, "further_tops_looked_at": 4}}, "forms": [{"form": "A", "Si": {"height_A": 0.0, "neighbours_A": {"Ru": [2.24, 2.25, 2.26, 2.26, 2.26, 2.26, 2.6, 2.6, 2.84]}, "next_atom_beyond_those_A": 3.75, "Voronoi_volume_A3": 10.3, "from_the_nearest_Ru_site_A": 2.04, "Bader_charge_e": 1.3}, "over_the_lowest_form_eV": {"r²SCAN": 0.0}}, {"form": "B", "Si": {"height_A": 0.0, "neighbours_A": {"Ru": [2.13, 2.18, 2.18, 2.44, 2.44, 2.45]}, "next_atom_beyond_those_A": 2.81, "Voronoi_volume_A3": 11.5, "from_the_nearest_Ru_site_A": 1.14, "Bader_charge_e": 1.45}, "host_atoms_well_off_their_sites": 1, "over_the_lowest_form_eV": {"r²SCAN": 2.09}}, {"form": "C", "Si": {"height_A": 1.95, "neighbours_A": {"Ru": [2.19, 2.3, 2.35, 2.36, 2.41]}, "next_atom_beyond_those_A": 2.74, "Voronoi_volume_A3": 12.2, "from_the_nearest_Ru_site_A": 0.76, "Bader_charge_e": 1.18}, "Ru_atom_farthest_off_a_site": {"height_A": 0.19, "neighbours_A": {"Si": [2.19], "Ru": [2.26, 2.28, 2.47, 2.7, 2.77, 2.78]}, "next_atom_beyond_those_A": 2.8, "Voronoi_volume_A3": 13.1, "from_the_nearest_Ru_site_A": 1.45}, "Si_to_that_A": 2.19, "host_atoms_well_off_their_sites": 2, "over_the_lowest_form_eV": {"r²SCAN": 2.48}}, {"form": "D", "Si": {"height_A": 1.48, "neighbours_A": {"Ru": [2.11, 2.15, 2.15, 2.34, 2.34, 2.51, 2.54]}, "next_atom_beyond_those_A": 3.13, "Voronoi_volume_A3": 11.0, "from_the_nearest_Ru_site_A": 1.49, "Bader_charge_e": 1.52}, "over_the_lowest_form_eV": {"r²SCAN": 2.89}}], "lowest_form_over_the_lowest_state_of_Si_here_eV": {"r²SCAN": 1.4, "PBEsol": 1.62, "RPBE": 1.32}, "main_hops": [{"hop": 1, "between_forms": ["B", "B"], "atoms_that_move_A": [["Si", 1.82], ["Ru", 1.04], ["Ru", 1.04]], "Si_at_the_top": {"height_A": 0.0, "neighbours_A": {"Ru": [2.18, 2.18, 2.19, 2.2, 2.63, 2.63]}, "next_atom_beyond_those_A": 3.18, "Voronoi_volume_A3": 12.5, "Bader_charge_e": 1.75}, "top_over_its_two_ends_eV": {"r²SCAN": [0.3, 0.3]}, "top_over_the_lowest_form_eV": {"r²SCAN": 2.39}}, {"hop": 2, "between_forms": ["B", "B"], "atoms_that_move_A": [["Ru", 1.37], ["Si", 0.89]], "Si_at_the_top": {"height_A": 0.0, "neighbours_A": {"Ru": [2.15, 2.22, 2.22, 2.22, 2.22, 2.46]}, "next_atom_beyond_those_A": 3.04, "Voronoi_volume_A3": 11.3, "Bader_charge_e": 1.53}, "top_over_its_two_ends_eV": {"r²SCAN": [0.77, 0.77]}, "top_over_the_lowest_form_eV": {"r²SCAN": 2.86}}, {"hop": 3, "between_forms": ["C", "D"], "atoms_that_move_A": [["Si", 2.57], ["Ru", 1.46], ["Ru", 0.82]], "Si_at_the_top": {"height_A": 1.95, "neighbours_A": {"Ru": [2.1, 2.13, 2.16, 2.27, 2.4, 2.42]}, "next_atom_beyond_those_A": 2.75, "Voronoi_volume_A3": 10.9, "Bader_charge_e": 1.56}, "top_over_its_two_ends_eV": {"r²SCAN": [1.45, 1.04]}, "top_over_the_lowest_form_eV": {"r²SCAN": 3.93}}], "lowest_route_along_[1-210]": {"hops_in_a_repeat": 2, "repeat_A": {"[1-210]": 2.7, "[30-3-2]": 0.0}, "highest_hop": 2, "migration_barrier_eV": {"r²SCAN": 2.86, "PBEsol": 2.9, "RPBE": 2.62}}, "lowest_route_along_[30-3-2]": {"hops_in_a_repeat": 4, "repeat_A": {"[1-210]": 1.35, "[30-3-2]": 8.22}, "highest_hop": 3, "migration_barrier_eV": {"r²SCAN": 3.93, "PBEsol": 4.08, "RPBE": 3.63}}}], "result": {"in the perfect crystal": {"carried_in_r²SCAN_by": "Si in place of Ru, with one Ru vacancy", "activation_energy_eV": {"r²SCAN": 4.32, "PBEsol": 4.62, "RPBE": 4.01}}, "along [1-210]": {"carried_in_r²SCAN_by": "Si in place of Ru, with one Ru vacancy", "activation_energy_eV": {"r²SCAN": 3.06, "PBEsol": 3.31, "RPBE": 2.89}}, "along [30-3-2]": {"carried_in_r²SCAN_by": "Si in place of Ru, with one Ru vacancy", "activation_energy_eV": {"r²SCAN": 4.47, "PBEsol": 4.81, "RPBE": 4.18}}, "segregation_energy_eV_negative_if_bound": {"r²SCAN": -0.7, "PBEsol": -0.72, "RPBE": -0.66}, "easiest_top_over_the_lowest_state_in_the_perfect_crystal_eV": {"r²SCAN": 2.36, "PBEsol": 2.58, "RPBE": 2.23}, "easiest_direction_less_the_perfect_crystal_eV": {"r²SCAN": -1.26, "PBEsol": -1.31, "RPBE": -1.12}, "agreement": "The methods agree on the sign. In r²SCAN, PBEsol and RPBE the activation energy is lower along the boundary. They span 0.19 eV, or 15% of the largest.", "with_the_segregation_energy_counted": {"about": "That difference plus the segregation energy is the change in the activation energy of the flux of Si, while it's dilute and in equilibrium with the perfect crystal. A strongly bound one soon fills its sites, and then gains less.", "easiest_direction_less_the_perfect_crystal_eV": {"r²SCAN": -1.96, "PBEsol": -2.04, "RPBE": -1.78}, "agreement": "The methods agree on the sign. In r²SCAN, PBEsol and RPBE that flux has a lower activation energy along the boundary. They span 0.26 eV, or 13% of the largest."}, "log10_rates": {"about": "The common logarithm of (kT/h) exp(−E/kT), per second, with that activation energy as E. The prefactor is assumed, and entropies and correlation are left out, so it may be off by a few powers of ten.", "at_100_C": {"easiest direction": {"r²SCAN": -28.4, "PBEsol": -31.8, "RPBE": -26.1, "spread": 5.7}, "perfect crystal": {"r²SCAN": -45.5, "PBEsol": -49.5, "RPBE": -41.3, "spread": 8.2}}, "at_400_C": {"easiest direction": {"r²SCAN": -9.8, "PBEsol": -11.6, "RPBE": -8.5, "spread": 3.1}, "perfect crystal": {"r²SCAN": -19.2, "PBEsol": -21.4, "RPBE": -16.9, "spread": 4.5}}}}, "structures": {"of": "Si in place of Ru, with one Ru vacancy, at the boundary, relaxed in r²SCAN", "cell_A": [[8.1123, 0.0, 0.0], [4.0562, 8.2173, 0.0], [0.0, 0.0, 26.9493]], "boundary_at_z_A": 13.47, "symbols": "Ru Ru Ru Ru Ru Ru Ru Ru Ru Ru Ru Ru Ru Ru Ru Ru Ru Ru Ru Ru Ru Ru Ru Ru Ru Ru Ru Ru Ru Ru Ru Ru Ru Ru Ru Ru Ru Ru Ru Ru Ru Ru Ru Ru Ru Ru Ru Ru Ru Ru Ru Ru Ru Ru Ru Ru Ru Ru Ru Ru Ru Ru Ru Ru Ru Ru Ru Ru Ru Ru Ru Ru Ru Ru Ru Ru Ru Ru Ru Ru Ru Ru Ru Ru Ru Ru Ru Ru Ru Ru Ru Ru Ru Ru Ru Ru Ru Ru Ru Ru Ru Ru Ru Ru Ru Ru Ru Ru Ru Ru Ru Ru Ru Ru Ru Ru Ru Ru Ru Ru Ru Ru Ru Ru Ru Ru Ru Ru Ru Ru Si", "lowest_form_A": [[2.03, 3.55, 0.0], [-0.68, 7.32, 0.0], [2.03, 1.07, 1.26], [0.68, 5.48, 1.33], [0.68, 5.48, 25.62], [2.03, 1.07, 25.69], [4.73, 3.55, 0.0], [2.03, 7.32, 0.0], [4.73, 1.07, 1.26], [3.38, 5.48, 1.33], [3.38, 5.48, 25.62], [4.73, 1.07, 25.69], [7.44, 3.55, 0.0], [4.73, 7.32, 0.0], [7.44, 1.07, 1.26], [6.08, 5.48, 1.33], [6.08, 5.48, 25.62], [7.44, 1.07, 25.69], [0.67, 3.08, 2.33], [-0.68, 7.54, 2.63], [-0.68, 5.11, 3.58], [2.02, 1.35, 3.85], [0.67, 7.11, 4.83], [0.67, 3.35, 5.01], [0.67, 0.89, 6.07], [-0.68, 5.34, 6.24], [2.02, 2.91, 7.26], [0.68, 7.34, 7.47], [0.67, 4.9, 8.49], [0.66, 1.13, 8.68], [-0.67, 6.92, 9.7], [2.0, 3.15, 9.91], [2.01, 0.7, 10.87], [0.7, 5.16, 11.17], [0.68, 2.75, 12.15], [-0.66, 4.69, 13.46], [2.02, 0.93, 13.48], [-0.64, 7.14, 14.65], [0.68, 2.71, 14.78], [0.68, 5.12, 15.77], [2.04, 0.66, 16.07], [2.04, 3.11, 17.03], [-0.67, 6.88, 17.27], [0.68, 1.11, 18.27], [0.69, 4.87, 18.45], [0.69, 7.31, 19.47], [2.04, 2.88, 19.68], [-0.67, 5.32, 20.7], [0.68, 0.88, 20.9], [0.68, 3.33, 21.94], [0.68, 7.1, 22.11], [2.03, 1.34, 23.1], [-0.67, 5.1, 23.37], [-0.67, 7.54, 24.32], [0.68, 3.08, 24.62], [3.38, 3.08, 2.33], [2.02, 7.54, 2.63], [2.02, 5.11, 3.58], [4.73, 1.35, 3.85], [3.37, 7.11, 4.83], [3.38, 3.34, 5.02], [3.37, 0.9, 6.07], [2.02, 5.34, 6.25], [4.72, 2.92, 7.27], [3.37, 7.34, 7.48], [3.36, 4.9, 8.49], [3.37, 1.13, 8.7], [2.02, 6.94, 9.72], [4.71, 3.14, 9.93], [4.73, 0.67, 10.88], [3.37, 5.15, 11.17], [3.36, 2.73, 12.14], [2.03, 4.66, 13.5], [4.74, 0.88, 13.45], [2.06, 7.12, 14.61], [3.4, 2.7, 14.78], [3.4, 5.12, 15.78], [4.76, 0.66, 16.05], [4.74, 3.11, 17.04], [2.04, 6.87, 17.22], [3.4, 1.11, 18.27], [3.38, 4.87, 18.45], [3.38, 7.31, 19.47], [4.74, 2.89, 19.69], [2.03, 5.32, 20.7], [3.39, 0.88, 20.9], [3.39, 3.33, 21.94], [3.38, 7.1, 22.11], [4.74, 1.34, 23.1], [2.03, 5.09, 23.36], [2.03, 7.54, 24.32], [3.38, 3.08, 24.62], [6.08, 3.08, 2.33], [4.73, 7.54, 2.63], [4.73, 5.11, 3.58], [7.43, 1.35, 3.85], [6.08, 7.11, 4.84], [6.08, 3.34, 5.02], [6.08, 0.9, 6.06], [4.72, 5.35, 6.24], [7.43, 2.91, 7.26], [6.08, 7.34, 7.47], [6.07, 4.9, 8.5], [6.07, 1.14, 8.68], [4.72, 6.89, 9.66], [7.44, 3.16, 9.93], [7.4, 0.69, 10.87], [6.06, 5.14, 11.16], [6.09, 2.73, 12.15], [4.61, 7.14, 12.23], [4.72, 4.68, 13.46], [7.45, 0.92, 13.46], [4.76, 7.13, 14.71], [6.08, 2.7, 14.79], [6.1, 5.12, 15.78], [7.44, 0.66, 16.06], [7.45, 3.11, 17.03], [4.75, 6.87, 17.3], [6.09, 1.11, 18.27], [6.1, 4.87, 18.45], [6.1, 7.32, 19.48], [7.44, 2.89, 19.69], [4.74, 5.33, 20.7], [6.09, 0.88, 20.9], [6.09, 3.33, 21.94], [6.09, 7.1, 22.11], [7.44, 1.34, 23.1], [4.73, 5.09, 23.36], [4.73, 7.54, 24.32], [6.08, 3.08, 24.62], [-0.86, 7.09, 12.23]], "top_of_the_easiest_route_A": [[2.03, 3.55, 0.0], [-0.68, 7.32, 0.0], [2.03, 1.07, 1.26], [0.68, 5.48, 1.33], [0.68, 5.48, 25.62], [2.03, 1.07, 25.69], [4.73, 3.55, 0.0], [2.03, 7.32, 0.0], [4.73, 1.07, 1.26], [3.38, 5.48, 1.33], [3.38, 5.48, 25.62], [4.73, 1.07, 25.69], [7.44, 3.55, 0.0], [4.73, 7.32, 0.0], [7.44, 1.07, 1.26], [6.08, 5.48, 1.33], [6.08, 5.48, 25.62], [7.44, 1.07, 25.69], [0.68, 3.08, 2.33], [-0.67, 7.54, 2.63], [-0.67, 5.1, 3.58], [2.04, 1.35, 3.85], [0.69, 7.11, 4.84], [0.69, 3.34, 5.01], [0.69, 0.89, 6.06], [-0.66, 5.34, 6.25], [2.05, 2.91, 7.26], [0.69, 7.34, 7.46], [0.7, 4.9, 8.5], [0.7, 1.13, 8.67], [-0.65, 6.92, 9.71], [2.04, 3.15, 9.91], [2.07, 0.71, 10.86], [0.72, 5.15, 11.17], [0.69, 2.72, 12.19], [-0.62, 4.75, 13.52], [2.03, 0.88, 13.48], [1.03, 6.93, 14.48], [0.68, 2.69, 14.81], [0.64, 5.0, 15.9], [2.04, 0.65, 16.08], [2.01, 3.11, 17.05], [-0.68, 6.91, 17.2], [0.65, 1.11, 18.26], [0.65, 4.86, 18.48], [0.66, 7.32, 19.46], [2.01, 2.89, 19.7], [-0.69, 5.32, 20.71], [0.66, 0.88, 20.88], [0.67, 3.34, 21.94], [0.67, 7.1, 22.11], [2.02, 1.34, 23.1], [-0.68, 5.1, 23.37], [-0.68, 7.54, 24.32], [0.67, 3.08, 24.62], [3.38, 3.08, 2.33], [2.03, 7.54, 2.63], [2.04, 5.1, 3.58], [4.74, 1.35, 3.85], [3.39, 7.11, 4.84], [3.39, 3.34, 5.03], [3.39, 0.9, 6.06], [2.04, 5.34, 6.24], [4.75, 2.91, 7.26], [3.39, 7.33, 7.48], [3.4, 4.89, 8.5], [3.41, 1.13, 8.69], [2.05, 6.9, 9.7], [4.77, 3.14, 9.91], [4.76, 0.68, 10.88], [3.41, 5.13, 11.17], [3.39, 2.72, 12.13], [2.17, 7.11, 12.32], [2.05, 4.63, 13.46], [4.73, 0.99, 13.48], [3.36, 2.73, 14.79], [3.36, 5.14, 15.78], [4.7, 0.7, 16.1], [4.71, 3.18, 17.04], [1.97, 6.89, 17.17], [3.37, 1.11, 18.27], [3.35, 4.89, 18.46], [3.35, 7.32, 19.47], [4.72, 2.9, 19.68], [2.02, 5.33, 20.71], [3.37, 0.88, 20.89], [3.37, 3.33, 21.93], [3.37, 7.1, 22.12], [4.72, 1.34, 23.1], [2.02, 5.1, 23.37], [2.02, 7.54, 24.32], [3.37, 3.08, 24.62], [6.09, 3.08, 2.33], [4.74, 7.54, 2.62], [4.74, 5.11, 3.58], [7.44, 1.34, 3.85], [6.09, 7.11, 4.83], [6.1, 3.34, 5.01], [6.1, 0.89, 6.06], [4.75, 5.34, 6.24], [7.45, 2.9, 7.26], [6.11, 7.34, 7.46], [6.11, 4.9, 8.5], [6.11, 1.13, 8.68], [4.76, 6.9, 9.65], [7.46, 3.14, 9.92], [7.46, 0.69, 10.88], [6.1, 5.16, 11.18], [6.1, 2.75, 12.16], [4.77, 7.15, 12.23], [4.73, 4.7, 13.51], [7.44, 0.94, 13.47], [4.73, 7.18, 14.75], [6.08, 2.74, 14.79], [6.05, 5.14, 15.8], [7.38, 0.64, 16.06], [7.4, 3.08, 17.05], [4.71, 6.88, 17.29], [6.06, 1.11, 18.27], [6.07, 4.88, 18.47], [6.08, 7.32, 19.47], [7.42, 2.89, 19.7], [4.72, 5.34, 20.71], [6.06, 0.87, 20.89], [6.07, 3.33, 21.93], [6.07, 7.1, 22.11], [7.42, 1.34, 23.1], [4.72, 5.1, 23.37], [4.73, 7.54, 24.33], [6.08, 3.08, 24.62], [-0.62, 7.1, 12.38]]}, "run_times": ["search for forms and paths on the learned potential PET-MAD, 17 runs (95 to 133 atoms): 2 to 2,188 s each on 8 vCPUs (AMD EPYC, Intel Xeon).", "search for forms and paths on the learned potential PET-MAD, 2 runs (131 to 133 atoms): 926 to 1,756 s each on 16 vCPUs (AMD EPYC, Intel Xeon).", "force constants on the learned potential PET-MAD, from which DFT's optimiser starts, 14 runs (131 to 133 atoms): 56 to 218 s each on 8 vCPUs (AMD EPYC, Intel Xeon).", "r²SCAN relaxations of forms, paths and saddles in the DFT code, 16 runs (131 to 133 atoms): 14 to 145 s each on one H100.", "r²SCAN single point, with a search for lower electronic states, in the DFT code, 22 runs (131 to 133 atoms): 45 to 80 s each on one H100.", "PBEsol stresses of the perfect crystal, for its lattice, in the DFT code (2 atoms): 13 s on 16 vCPUs (AMD EPYC).", "PBEsol single point, with a search for lower electronic states, in the DFT code, 8 runs (131 to 133 atoms): 22 to 27 s each on one H100.", "RPBE stresses of the perfect crystal, for its lattice, in the DFT code (2 atoms): 13 s on 16 vCPUs (AMD EPYC).", "RPBE single point, with a search for lower electronic states, in the DFT code, 8 runs (131 to 133 atoms): 23 to 31 s each on one H100.", "r²SCAN single point, with a search for lower electronic states, in the DFT code (132 atoms): 51 s on one H200.", "PBEsol single point, with a search for lower electronic states, in the DFT code (132 atoms): 24 s on one H200.", "RPBE single point, with a search for lower electronic states, in the DFT code (132 atoms): 26 s on one H200.", "r²SCAN relaxations of forms, paths and saddles in the DFT code, 6 runs (95 to 96 atoms): 190 to 654 s each on 8 vCPUs (AMD EPYC 9755, Intel Xeon 6975P-C).", "r²SCAN single point, with a search for lower electronic states, in the DFT code, 6 runs (95 to 96 atoms): 676 to 1,198 s each on 8 vCPUs (AMD EPYC, AMD EPYC 9755, Intel Xeon 6975P-C).", "PBEsol single point, with a search for lower electronic states, in the DFT code, 4 runs (95 to 96 atoms): 238 to 404 s each on 8 vCPUs (AMD EPYC, AMD EPYC 9755).", "RPBE single point, with a search for lower electronic states, in the DFT code, 4 runs (95 to 96 atoms): 251 to 828 s each on 8 vCPUs (AMD EPYC, AMD EPYC 9755, Intel Xeon Platinum 8488C)."]}